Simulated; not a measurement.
{"series": "Sn clusters on Mo(110)", "what_changes": "the number of atoms", "about": "These values are gathered from the members' own records, and the series may have further members that aren't given here. A pair of members is compared in the methods that have both. The methods disagree on it if two put it in opposite orders, each by more than any stated margin, and it's otherwise too close to tell if one is within that margin. Signs are counted likewise. A percentage is null where the mean size is within the margin. Agreement between methods doesn't show that they're right.", "quantities": [{"quantity": "binding of the last atom, against a lone adatom, in eV", "methods_and_checks": ["Slab DFT in our DFT code, on the lowest flat and heaped clusters that a search with learned potentials and DFT found. Each semilocal method relaxed those, and any hybrid's or VASP's values are single points. A positive binding is a gain. One that breaks or much stretches a bond of the slab counts as reacted, and is used only where no other was found, or where most clusters react. A cluster is heaped if an atom sits on top of others, or stands over 1.2 Å above one and clearly further from the slab, so an upright one counts. Any other is called flat, and can be tilted, puckered or even three-dimensional. Either may be a saddle. This method missed our own marks against measurements. In r²SCAN+rVV10, dimers' binding on metals had a median error of 47% (0.09 eV; always guessing the measured median gives 34%), too strong in 6 of 14, with the right sign in 10 of 11 changes over 0.1 eV. Lone atoms' binding, nearly all on metals, had a median error of 26% (0.53 eV; always guessing the measured median gives 15%), too strong in 21 of 26, with the right sign in 48 of 62 changes over 0.1 eV. Whether the flat cluster of six is the lower gave the observed wetting in 50 of 59 pairs, and wrongly said 'wets' in 9 and 'does not wet' in 0, while guessing that metals alone are wetted gets 50. No nitride, silica or passivated face was among these. The search can miss a form's lowest cluster, and the slab, its mesh or a sheet's cell can be too small. A search of twice the effort from another seed, on 25 random pairs whose surface mostly stays intact, ended over 0.1 eV lower for 8 of 129 structures and as much higher for 1 (by at most 1.2 eV, or 11% of that one's binding against free atoms). It found 6 forms that the first hadn't, and missed 3. With a denser mesh (and a metal one layer thicker) or a wider sheet, the binding per atom of 12 clusters of four against free atoms moved by at most 0.09 eV (2%). Heaped less flat moved by at most 0.11 eV (10% of its mean size), but for one case whose new search missed the lowest heap, by 2.0 eV."], "members": [{"member": "2 atoms", "note": "Its own record lists doubts.", "r²SCAN+rVV10": 0.2, "RPBE": 0.15, "PBEsol": 0.21}, {"member": "3 atoms", "note": "Its own record lists doubts.", "r²SCAN+rVV10": 0.15, "RPBE": 0.11, "PBEsol": 0.16}, {"member": "4 atoms", "note": "Its own record lists doubts.", "r²SCAN+rVV10": 0.16, "RPBE": 0.11, "PBEsol": 0.17}, {"member": "5 atoms", "note": "Its own record lists doubts.", "r²SCAN+rVV10": -0.04, "RPBE": -0.06, "PBEsol": 0.03}, {"member": "6 atoms", "note": "Its own record lists doubts.", "r²SCAN+rVV10": -0.06, "RPBE": -0.05, "PBEsol": 0.01}], "agreement": {"margin": 0.05, "all methods": {"on_each_member's_sign": {"agree": 3, "disagree": 0, "too_close_to_tell": 2}, "on_each_pair's_order": {"agree": 6, "disagree": 0, "too_close_to_tell": 4}}, "RPBE against r²SCAN+rVV10": {"on_each_member's_sign": {"agree": 3, "disagree": 0, "too_close_to_tell": 2}, "on_each_pair's_order": {"agree": 6, "disagree": 0, "too_close_to_tell": 4}, "mean_difference": -0.03, "mean_absolute_difference_as_percent_of_the_mean_size": 27.9, "mean_absolute_difference_in_changes_between_members_as_percent_of_their_mean_size": 20.8}, "PBEsol against r²SCAN+rVV10": {"on_each_member's_sign": {"agree": 3, "disagree": 0, "too_close_to_tell": 2}, "on_each_pair's_order": {"agree": 6, "disagree": 0, "too_close_to_tell": 4}, "mean_difference": 0.034, "mean_absolute_difference_as_percent_of_the_mean_size": 27.9, "mean_absolute_difference_in_changes_between_members_as_percent_of_their_mean_size": 25.0}}}, {"quantity": "heaped less flat, for the whole cluster (positive if flat is lower), in eV", "methods_and_checks": ["Slab DFT in our DFT code, on the lowest flat and heaped clusters that a search with learned potentials and DFT found. Each semilocal method relaxed those, and any hybrid's or VASP's values are single points. A positive binding is a gain. One that breaks or much stretches a bond of the slab counts as reacted, and is used only where no other was found, or where most clusters react. A cluster is heaped if an atom sits on top of others, or stands over 1.2 Å above one and clearly further from the slab, so an upright one counts. Any other is called flat, and can be tilted, puckered or even three-dimensional. Either may be a saddle. This method missed our own marks against measurements. In r²SCAN+rVV10, dimers' binding on metals had a median error of 47% (0.09 eV; always guessing the measured median gives 34%), too strong in 6 of 14, with the right sign in 10 of 11 changes over 0.1 eV. Lone atoms' binding, nearly all on metals, had a median error of 26% (0.53 eV; always guessing the measured median gives 15%), too strong in 21 of 26, with the right sign in 48 of 62 changes over 0.1 eV. Whether the flat cluster of six is the lower gave the observed wetting in 50 of 59 pairs, and wrongly said 'wets' in 9 and 'does not wet' in 0, while guessing that metals alone are wetted gets 50. No nitride, silica or passivated face was among these. The search can miss a form's lowest cluster, and the slab, its mesh or a sheet's cell can be too small. A search of twice the effort from another seed, on 25 random pairs whose surface mostly stays intact, ended over 0.1 eV lower for 8 of 129 structures and as much higher for 1 (by at most 1.2 eV, or 11% of that one's binding against free atoms). It found 6 forms that the first hadn't, and missed 3. With a denser mesh (and a metal one layer thicker) or a wider sheet, the binding per atom of 12 clusters of four against free atoms moved by at most 0.09 eV (2%). Heaped less flat moved by at most 0.11 eV (10% of its mean size), but for one case whose new search missed the lowest heap, by 2.0 eV."], "members": [{"member": "4 atoms", "note": "Its own record lists doubts.", "r²SCAN+rVV10": 1.51, "RPBE": 1.25, "PBEsol": 1.41}, {"member": "5 atoms", "note": "Its own record lists doubts.", "r²SCAN+rVV10": 1.27, "RPBE": 1.04, "PBEsol": 1.19}, {"member": "6 atoms", "note": "Its own record lists doubts.", "r²SCAN+rVV10": 1.22, "RPBE": 1.05, "PBEsol": 1.19}], "agreement": {"margin": 0.05, "all methods": {"on_each_member's_sign": {"agree": 3, "disagree": 0}, "on_each_pair's_order": {"agree": 2, "disagree": 0, "too_close_to_tell": 1}}, "RPBE against r²SCAN+rVV10": {"on_each_member's_sign": {"agree": 3, "disagree": 0}, "on_each_pair's_order": {"agree": 2, "disagree": 0, "too_close_to_tell": 1}, "mean_difference": -0.22, "mean_absolute_difference_as_percent_of_the_mean_size": 16.5, "mean_absolute_difference_in_changes_between_members_as_percent_of_their_mean_size": 31.0}, "PBEsol against r²SCAN+rVV10": {"on_each_member's_sign": {"agree": 3, "disagree": 0}, "on_each_pair's_order": {"agree": 2, "disagree": 0, "too_close_to_tell": 1}, "mean_difference": -0.07, "mean_absolute_difference_as_percent_of_the_mean_size": 5.3, "mean_absolute_difference_in_changes_between_members_as_percent_of_their_mean_size": 24.1}}}]}